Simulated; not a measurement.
{"series": "The (111) films of Rh (fcc)", "what_changes": "the thickness", "about": "These values are gathered from the members' own records, and the series may have further members that aren't given here. A pair of members is compared in the methods that have both. The methods disagree on it if two put it in opposite orders, each by more than any stated margin, and it's otherwise too close to tell if one is within that margin. Signs are counted likewise. A percentage is null where the mean size is within the margin. Agreement between methods doesn't show that they're right.", "quantities": [{"quantity": "the ballistic conductance per area along [10-1], in 1/(fΩ m²)", "methods_and_checks": [{"for": ["0.22 nm, of Rh"], "about": "Plane-wave DFT in VASP, for perfect, free-standing cuts through the crystal, relaxed in r²SCAN in their shortest repeat, and scaled to each other method's lattice. Sizes are nominal. The ballistic conductance counts the open channels at 300 K, and isn't a resistivity. It hasn't been checked against measurements."}, {"for": ["0.44 nm, of Rh2", "0.66 nm, of Rh3", "0.88 nm, of Rh4", "1.10 nm, of Rh5", "1.32 nm, of Rh6", "1.76 nm, of Rh8", "2.20 nm, of Rh10", "3.08 nm, of Rh14", "3.95 nm, of Rh18"], "about": "Plane-wave DFT in VASP, for perfect, free-standing cuts through the crystal, relaxed in r²SCAN in their shortest repeat, and scaled to each other method's lattice. PBEsol+SOC has spin–orbit coupling. Sizes are nominal. The ballistic conductance counts the open channels at 300 K, and isn't a resistivity. It hasn't been checked against measurements."}], "members": [{"member": "0.22 nm, of Rh", "note": "It has moments in r²SCAN, unlike the bulk in these runs. r²SCAN tends to overestimate a metal's moments, so they may be too large or spurious.", "r²SCAN": 3.26, "PBEsol": 3.42, "RPBE": 3.27}, {"member": "0.44 nm, of Rh2", "note": "The density hadn't fully settled in the relaxation's last step, so the structure and the moments that are listed with it are less sure. It has moments in r²SCAN, unlike the bulk in these runs. r²SCAN tends to overestimate a metal's moments, so they may be too large or spurious. The largest moment in r²SCAN was 0.48 μB in the relaxation, and 0.06 μB in a final run from those moments, with a narrower smearing and denser k-points, so the moments are unsure. In r²SCAN two starts ended in different states of the spins. ", "r²SCAN": 2.03, "PBEsol": 2.13, "RPBE": 2.01, "PBEsol+SOC": 2.09}, {"member": "0.66 nm, of Rh3", "r²SCAN": 2.1, "PBEsol": 2.12, "RPBE": 2.05, "PBEsol+SOC": 2.08}, {"member": "0.88 nm, of Rh4", "note": "The largest moment in r²SCAN was 0.23 μB in the relaxation, and 0.00 μB in a final run from those moments, with a narrower smearing and denser k-points, so the moments are unsure.", "r²SCAN": 1.89, "PBEsol": 1.9, "RPBE": 1.83, "PBEsol+SOC": 1.87}, {"member": "1.10 nm, of Rh5", "note": "It has moments in r²SCAN, unlike the bulk in these runs. r²SCAN tends to overestimate a metal's moments, so they may be too large or spurious. The methods differ by over half on the largest moment, which is part of their spread.", "r²SCAN": 1.82, "PBEsol": 1.96, "RPBE": 1.87, "PBEsol+SOC": 1.92}, {"member": "1.32 nm, of Rh6", "note": "It has moments in r²SCAN, unlike the bulk in these runs. r²SCAN tends to overestimate a metal's moments, so they may be too large or spurious. The methods differ by over half on the largest moment, which is part of their spread.", "r²SCAN": 1.87, "PBEsol": 1.93, "RPBE": 1.84, "PBEsol+SOC": 1.88}, {"member": "1.76 nm, of Rh8", "note": "The density hadn't fully settled in the relaxation's last step, so the structure and the moments that are listed with it are less sure. It has moments in r²SCAN, unlike the bulk in these runs. r²SCAN tends to overestimate a metal's moments, so they may be too large or spurious. The largest moment in r²SCAN was 0.44 μB in the relaxation, and 0.25 μB in a final run from those moments, with a narrower smearing and denser k-points, so the moments are unsure. The methods differ by over half on the largest moment, which is part of their spread.", "r²SCAN": 1.86, "PBEsol": 1.86, "RPBE": 1.79, "PBEsol+SOC": 1.82}, {"member": "2.20 nm, of Rh10", "note": "It has moments in r²SCAN, unlike the bulk in these runs. r²SCAN tends to overestimate a metal's moments, so they may be too large or spurious. The methods differ by over half on the largest moment, which is part of their spread.", "r²SCAN": 1.87, "PBEsol": 1.94, "RPBE": 1.85, "PBEsol+SOC": 1.91}, {"member": "3.08 nm, of Rh14", "note": "It has moments in r²SCAN, unlike the bulk in these runs. r²SCAN tends to overestimate a metal's moments, so they may be too large or spurious. The methods differ by over half on the largest moment, which is part of their spread.", "r²SCAN": 1.83, "PBEsol": 1.86, "RPBE": 1.78, "PBEsol+SOC": 1.84}, {"member": "3.95 nm, of Rh18", "note": "It has moments in r²SCAN, unlike the bulk in these runs. r²SCAN tends to overestimate a metal's moments, so they may be too large or spurious. The methods differ by over half on the largest moment, which is part of their spread.", "r²SCAN": 1.83, "PBEsol": 1.86, "RPBE": 1.79, "PBEsol+SOC": 1.84}], "agreement": {"margin": 0.07, "all methods": {"on_each_member's_sign": {"agree": 10, "disagree": 0}, "on_each_pair's_order": {"agree": 23, "disagree": 0, "too_close_to_tell": 22}}, "PBEsol against r²SCAN": {"on_each_member's_sign": {"agree": 10, "disagree": 0}, "on_each_pair's_order": {"agree": 23, "disagree": 0, "too_close_to_tell": 22}, "mean_difference": 0.062, "mean_absolute_difference_as_percent_of_the_mean_size": 3.0, "mean_absolute_difference_in_changes_between_members_as_percent_of_their_mean_size": 18.2}, "RPBE against r²SCAN": {"on_each_member's_sign": {"agree": 10, "disagree": 0}, "on_each_pair's_order": {"agree": 23, "disagree": 0, "too_close_to_tell": 22}, "mean_difference": -0.028, "mean_absolute_difference_as_percent_of_the_mean_size": 2.0, "mean_absolute_difference_in_changes_between_members_as_percent_of_their_mean_size": 11.4}, "PBEsol+SOC against r²SCAN": {"on_each_member's_sign": {"agree": 9, "disagree": 0}, "on_each_pair's_order": {"agree": 14, "disagree": 0, "too_close_to_tell": 22}, "mean_difference": 0.0167, "mean_absolute_difference_as_percent_of_the_mean_size": 1.8, "mean_absolute_difference_in_changes_between_members_as_percent_of_their_mean_size": 49.7}}}, {"quantity": "the ballistic conductance per area along [1-21], in 1/(fΩ m²)", "methods_and_checks": [{"for": ["0.22 nm, of Rh"], "about": "Plane-wave DFT in VASP, for perfect, free-standing cuts through the crystal, relaxed in r²SCAN in their shortest repeat, and scaled to each other method's lattice. Sizes are nominal. The ballistic conductance counts the open channels at 300 K, and isn't a resistivity. It hasn't been checked against measurements."}, {"for": ["0.44 nm, of Rh2", "0.66 nm, of Rh3", "0.88 nm, of Rh4", "1.10 nm, of Rh5", "1.32 nm, of Rh6", "1.76 nm, of Rh8", "2.20 nm, of Rh10", "3.08 nm, of Rh14", "3.95 nm, of Rh18"], "about": "Plane-wave DFT in VASP, for perfect, free-standing cuts through the crystal, relaxed in r²SCAN in their shortest repeat, and scaled to each other method's lattice. PBEsol+SOC has spin–orbit coupling. Sizes are nominal. The ballistic conductance counts the open channels at 300 K, and isn't a resistivity. It hasn't been checked against measurements."}], "members": [{"member": "0.22 nm, of Rh", "note": "It has moments in r²SCAN, unlike the bulk in these runs. r²SCAN tends to overestimate a metal's moments, so they may be too large or spurious.", "r²SCAN": 3.19, "PBEsol": 3.35, "RPBE": 3.2}, {"member": "0.44 nm, of Rh2", "note": "The density hadn't fully settled in the relaxation's last step, so the structure and the moments that are listed with it are less sure. It has moments in r²SCAN, unlike the bulk in these runs. r²SCAN tends to overestimate a metal's moments, so they may be too large or spurious. The largest moment in r²SCAN was 0.48 μB in the relaxation, and 0.06 μB in a final run from those moments, with a narrower smearing and denser k-points, so the moments are unsure. In r²SCAN two starts ended in different states of the spins. ", "r²SCAN": 1.96, "PBEsol": 2.06, "RPBE": 1.94, "PBEsol+SOC": 2.04}, {"member": "0.66 nm, of Rh3", "r²SCAN": 2.03, "PBEsol": 2.06, "RPBE": 1.99, "PBEsol+SOC": 2.02}, {"member": "0.88 nm, of Rh4", "note": "The largest moment in r²SCAN was 0.23 μB in the relaxation, and 0.00 μB in a final run from those moments, with a narrower smearing and denser k-points, so the moments are unsure.", "r²SCAN": 1.81, "PBEsol": 1.84, "RPBE": 1.77, "PBEsol+SOC": 1.8}, {"member": "1.10 nm, of Rh5", "note": "It has moments in r²SCAN, unlike the bulk in these runs. r²SCAN tends to overestimate a metal's moments, so they may be too large or spurious. The methods differ by over half on the largest moment, which is part of their spread.", "r²SCAN": 1.78, "PBEsol": 1.9, "RPBE": 1.82, "PBEsol+SOC": 1.85}, {"member": "1.32 nm, of Rh6", "note": "It has moments in r²SCAN, unlike the bulk in these runs. r²SCAN tends to overestimate a metal's moments, so they may be too large or spurious. The methods differ by over half on the largest moment, which is part of their spread.", "r²SCAN": 1.83, "PBEsol": 1.88, "RPBE": 1.79, "PBEsol+SOC": 1.84}, {"member": "1.76 nm, of Rh8", "note": "The density hadn't fully settled in the relaxation's last step, so the structure and the moments that are listed with it are less sure. It has moments in r²SCAN, unlike the bulk in these runs. r²SCAN tends to overestimate a metal's moments, so they may be too large or spurious. The largest moment in r²SCAN was 0.44 μB in the relaxation, and 0.25 μB in a final run from those moments, with a narrower smearing and denser k-points, so the moments are unsure. The methods differ by over half on the largest moment, which is part of their spread.", "r²SCAN": 1.82, "PBEsol": 1.8, "RPBE": 1.74, "PBEsol+SOC": 1.77}, {"member": "2.20 nm, of Rh10", "note": "It has moments in r²SCAN, unlike the bulk in these runs. r²SCAN tends to overestimate a metal's moments, so they may be too large or spurious. The methods differ by over half on the largest moment, which is part of their spread.", "r²SCAN": 1.83, "PBEsol": 1.89, "RPBE": 1.81, "PBEsol+SOC": 1.86}, {"member": "3.08 nm, of Rh14", "note": "It has moments in r²SCAN, unlike the bulk in these runs. r²SCAN tends to overestimate a metal's moments, so they may be too large or spurious. The methods differ by over half on the largest moment, which is part of their spread.", "r²SCAN": 1.79, "PBEsol": 1.82, "RPBE": 1.75, "PBEsol+SOC": 1.79}, {"member": "3.95 nm, of Rh18", "note": "It has moments in r²SCAN, unlike the bulk in these runs. r²SCAN tends to overestimate a metal's moments, so they may be too large or spurious. The methods differ by over half on the largest moment, which is part of their spread.", "r²SCAN": 1.79, "PBEsol": 1.81, "RPBE": 1.74, "PBEsol+SOC": 1.79}], "agreement": {"margin": 0.07, "all methods": {"on_each_member's_sign": {"agree": 10, "disagree": 0}, "on_each_pair's_order": {"agree": 23, "disagree": 0, "too_close_to_tell": 22}}, "PBEsol against r²SCAN": {"on_each_member's_sign": {"agree": 10, "disagree": 0}, "on_each_pair's_order": {"agree": 23, "disagree": 0, "too_close_to_tell": 22}, "mean_difference": 0.058, "mean_absolute_difference_as_percent_of_the_mean_size": 3.1, "mean_absolute_difference_in_changes_between_members_as_percent_of_their_mean_size": 18.2}, "RPBE against r²SCAN": {"on_each_member's_sign": {"agree": 10, "disagree": 0}, "on_each_pair's_order": {"agree": 23, "disagree": 0, "too_close_to_tell": 22}, "mean_difference": -0.028, "mean_absolute_difference_as_percent_of_the_mean_size": 1.9, "mean_absolute_difference_in_changes_between_members_as_percent_of_their_mean_size": 10.9}, "PBEsol+SOC against r²SCAN": {"on_each_member's_sign": {"agree": 9, "disagree": 0}, "on_each_pair's_order": {"agree": 14, "disagree": 0, "too_close_to_tell": 22}, "mean_difference": 0.0133, "mean_absolute_difference_as_percent_of_the_mean_size": 1.6, "mean_absolute_difference_in_changes_between_members_as_percent_of_their_mean_size": 52.8}}}, {"quantity": "the excess energy over the bulk and any surplus element, for the nominal surface, as a mean of both faces, in J/m²", "methods_and_checks": [{"for": ["0.22 nm, of Rh"], "about": "Plane-wave DFT in VASP, for perfect, free-standing cuts through the crystal, relaxed in r²SCAN in their shortest repeat, and scaled to each other method's lattice. Sizes are nominal. The ballistic conductance counts the open channels at 300 K, and isn't a resistivity. It hasn't been checked against measurements."}, {"for": ["0.44 nm, of Rh2", "0.66 nm, of Rh3", "0.88 nm, of Rh4", "1.10 nm, of Rh5", "1.32 nm, of Rh6", "1.76 nm, of Rh8", "2.20 nm, of Rh10", "3.08 nm, of Rh14", "3.95 nm, of Rh18"], "about": "Plane-wave DFT in VASP, for perfect, free-standing cuts through the crystal, relaxed in r²SCAN in their shortest repeat, and scaled to each other method's lattice. PBEsol+SOC has spin–orbit coupling. Sizes are nominal. The ballistic conductance counts the open channels at 300 K, and isn't a resistivity. It hasn't been checked against measurements."}], "members": [{"member": "0.22 nm, of Rh", "note": "It has moments in r²SCAN, unlike the bulk in these runs. r²SCAN tends to overestimate a metal's moments, so they may be too large or spurious.", "r²SCAN": 2.35, "PBEsol": 2.69, "RPBE": 1.98}, {"member": "0.44 nm, of Rh2", "note": "The density hadn't fully settled in the relaxation's last step, so the structure and the moments that are listed with it are less sure. It has moments in r²SCAN, unlike the bulk in these runs. r²SCAN tends to overestimate a metal's moments, so they may be too large or spurious. The largest moment in r²SCAN was 0.48 μB in the relaxation, and 0.06 μB in a final run from those moments, with a narrower smearing and denser k-points, so the moments are unsure. In r²SCAN two starts ended in different states of the spins. ", "r²SCAN": 2.22, "PBEsol": 2.4, "RPBE": 1.78}, {"member": "0.66 nm, of Rh3", "r²SCAN": 2.21, "PBEsol": 2.4, "RPBE": 1.78}, {"member": "0.88 nm, of Rh4", "note": "The largest moment in r²SCAN was 0.23 μB in the relaxation, and 0.00 μB in a final run from those moments, with a narrower smearing and denser k-points, so the moments are unsure.", "r²SCAN": 2.24, "PBEsol": 2.43, "RPBE": 1.8}, {"member": "1.10 nm, of Rh5", "note": "It has moments in r²SCAN, unlike the bulk in these runs. r²SCAN tends to overestimate a metal's moments, so they may be too large or spurious. The methods differ by over half on the largest moment, which is part of their spread.", "r²SCAN": 2.22, "PBEsol": 2.41, "RPBE": 1.79}, {"member": "1.32 nm, of Rh6", "note": "It has moments in r²SCAN, unlike the bulk in these runs. r²SCAN tends to overestimate a metal's moments, so they may be too large or spurious. The methods differ by over half on the largest moment, which is part of their spread.", "r²SCAN": 2.21, "PBEsol": 2.42, "RPBE": 1.79}, {"member": "1.76 nm, of Rh8", "note": "The density hadn't fully settled in the relaxation's last step, so the structure and the moments that are listed with it are less sure. It has moments in r²SCAN, unlike the bulk in these runs. r²SCAN tends to overestimate a metal's moments, so they may be too large or spurious. The largest moment in r²SCAN was 0.44 μB in the relaxation, and 0.25 μB in a final run from those moments, with a narrower smearing and denser k-points, so the moments are unsure. The methods differ by over half on the largest moment, which is part of their spread.", "r²SCAN": 2.23, "PBEsol": 2.41, "RPBE": 1.79}, {"member": "2.20 nm, of Rh10", "note": "It has moments in r²SCAN, unlike the bulk in these runs. r²SCAN tends to overestimate a metal's moments, so they may be too large or spurious. The methods differ by over half on the largest moment, which is part of their spread.", "r²SCAN": 2.22, "PBEsol": 2.41, "RPBE": 1.79}, {"member": "3.08 nm, of Rh14", "note": "It has moments in r²SCAN, unlike the bulk in these runs. r²SCAN tends to overestimate a metal's moments, so they may be too large or spurious. The methods differ by over half on the largest moment, which is part of their spread.", "r²SCAN": 2.22, "PBEsol": 2.41, "RPBE": 1.78}, {"member": "3.95 nm, of Rh18", "note": "It has moments in r²SCAN, unlike the bulk in these runs. r²SCAN tends to overestimate a metal's moments, so they may be too large or spurious. The methods differ by over half on the largest moment, which is part of their spread.", "r²SCAN": 2.22, "PBEsol": 2.41, "RPBE": 1.78}], "agreement": {"margin": 0.03, "all methods": {"on_each_member's_sign": {"agree": 10, "disagree": 0}, "on_each_pair's_order": {"agree": 9, "disagree": 0, "too_close_to_tell": 36}}, "PBEsol against r²SCAN": {"on_each_member's_sign": {"agree": 10, "disagree": 0}, "on_each_pair's_order": {"agree": 9, "disagree": 0, "too_close_to_tell": 36}, "mean_difference": 0.205, "mean_absolute_difference_as_percent_of_the_mean_size": 9.2, "mean_absolute_difference_in_changes_between_members_as_percent_of_their_mean_size": 108.6}, "RPBE against r²SCAN": {"on_each_member's_sign": {"agree": 10, "disagree": 0}, "on_each_pair's_order": {"agree": 9, "disagree": 0, "too_close_to_tell": 36}, "mean_difference": -0.428, "mean_absolute_difference_as_percent_of_the_mean_size": 19.2, "mean_absolute_difference_in_changes_between_members_as_percent_of_their_mean_size": 56.6}}}]}